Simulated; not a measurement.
{"property": "nucleation of a metal on a surface: a small cluster", "metal": "Ta", "atoms": 2, "substrate": "bare C54-TiSi₂(001)", "series": ["Ta clusters on bare C54-TiSi₂(001), by the number of atoms", "Clusters of 2 atoms on bare C54-TiSi₂(001), by the metal", "Clusters of 2 Ta atoms, by the substrate"], "slab": "The slab was cut from the bulk crystal, with 4 atomic layers. The lowest 2 are held at the bulk's places. Its cell has 96 atoms. This four-layer slab takes a slight (2×1) distortion, which is calculated and not a measured one. This clean face is only metastable. ", "method": "Plane-wave PAW DFT, with a dipole correction, a 3×3 k-mesh and 0.15 eV of Gaussian smearing, from which the energies are extrapolated to none. r²SCAN+rVV10 (cutoff 450 eV) chose the structures. RPBE (420 eV) and PBEsol (420 eV) relaxed those again wherever they give a value, with no wider search. All are on r²SCAN+rVV10's lattice. In the DFT code each final energy had a search for lower electronic states with collinear spins, which doesn't try every magnetic order. There is no spin–orbit, zero-point or thermal term, and no vibrations were calculated. The free atom is in each method's lowest state, which needn't be the real atom's.", "search": "The learned potentials PET-MAD-S v1.6.0 and PET-OMat-S v1.0.0 (with D3) and a third one relaxed 486 random, grown and altered starts, some of them as deep as the lone adatom, and any that split or came within 4.3 Å of its periodic image was dropped. r²SCAN+rVV10 at 450 eV on a 2×2 k-mesh shifted off Γ began to relax 13 of their low structures, and went on with 2, of which 2 had the full settings. A potential also chose some of the relaxations' steps, but every structure here ends on DFT's own forces (at most 0.06 eV/Å, or 0.08 in the other relaxed methods). The lone adatom was relaxed from a structure that another search had found.", "definitions": "On the learned potentials most of this metal's clusters break bonds of this surface, so flat and heaped ones aren't compared. The energies are of the lowest structure that was met by relaxing clusters onto the surface, and include any reaction, so the binding against free atoms is only a lower bound. A positive binding is a gain.", "known_errors": "This method missed our own marks against measurements. In r²SCAN+rVV10, dimers' binding on metals had a median error of 47% (0.09 eV; always guessing the measured median gives 34%), too strong in 6 of 14, with the right sign in 10 of 11 changes over 0.1 eV. Lone atoms' binding, nearly all on metals, had a median error of 26% (0.53 eV; always guessing the measured median gives 15%), too strong in 21 of 26, with the right sign in 48 of 62 changes over 0.1 eV. Whether the flat cluster of six is the lower gave the observed wetting in 50 of 59 pairs, and wrongly said 'wets' in 9 and 'does not wet' in 0, while guessing that metals alone are wetted gets 50. No nitride, silica or passivated face was among these. A search of twice the effort from another seed, on 5 random pairs of this sort, ended over 0.1 eV lower for 3 of 10 structures and as much higher for 1 (by at most 0.6 eV, or 4% of that one's binding against free atoms).", "doubts": ["Some of these results are doubtful; see the notes after them."], "energies_eV": {"binding per atom, against lone adatoms": {"r²SCAN+rVV10": -0.55, "RPBE": -0.45, "PBEsol": -0.13}, "energy per atom over the bulk metal": {"r²SCAN+rVV10": -1.02, "RPBE": -0.7, "PBEsol": -0.55}, "binding per atom, against free atoms": {"r²SCAN+rVV10": 9.32, "RPBE": 8.18, "PBEsol": 9.48}}, "agreement_on_the_sign": {"binding per atom, against lone adatoms": "all 3 methods agree"}, "structures_in_r²SCAN+rVV10": {"surface_cell_ang": [[12.55, 0.0], [-1.76, 12.49]], "lowest": {"shape": "a line", "distances_between_neighbours_ang": [3.49], "each_atom's_nearest_in_the_slab_ang": ["Si 2.41, Si 2.49, Si 2.59, Si 2.73, Ti 2.73", "Si 2.43, Si 2.49, Si 2.63, Ti 2.69, Si 2.69, Si 2.74"], "heights_over_the_clean_slab's_highest_atom_but_H_ang": [-0.2, -0.22], "slab_bonds_parted": {"Si–Si": 12, "Si–Ti": 7, "Ti–Ti": 2}, "largest_move_of_a_slab_atom_but_H_ang": 2.14, "bader_charge_e": 1.49, "atoms'_Hirshfeld_moments_muB": [0.0, 0.0], "moment_of_the_cell_muB": 0.0, "work_function_eV": 4.45, "binding_within_the_cluster_lifted_off_and_frozen_eV": 1.03, "binding_of_that_frozen_cluster_to_the_slab_eV": 17.62, "distance_to_its_periodic_image_ang": 10.1, "atoms_from_its_middle_ang": ["Ta 0.90 1.50 0.01", "Ta -0.90 -1.50 -0.01"], "nearest_slab_atoms_ang": ["Si 1.88 2.06 -2.12", "Si -1.92 -2.08 -2.13", "Si -1.55 1.16 0.24", "Si 1.55 -1.14 0.25", "Si 1.29 3.91 0.84", "Si -1.28 -3.95 0.87", "Ti -0.02 -0.02 -2.07", "Si -3.27 -2.76 0.09", "Si 0.76 -2.54 -1.94", "Si 3.41 2.67 0.11", "Si -0.82 2.51 -1.93", "Ti 1.20 -3.89 0.15", "Ti -1.28 3.86 0.17", "Si 2.66 -0.45 -2.02", "Si -2.71 0.42 -2.04", "Ti -3.80 0.14 0.20", "Ti 3.86 -0.14 0.17"]}}, "lone_adatom": {"binding_against_the_free_atom_eV": {"r²SCAN+rVV10": 9.87, "RPBE": 8.62, "PBEsol": 9.61}, "in_r²SCAN+rVV10": {"each_atom's_nearest_in_the_slab_ang": ["Si 2.49, Si 2.59, Si 2.63, Si 2.65, Ti 2.73, Si 2.74"], "heights_over_the_clean_slab's_highest_atom_but_H_ang": [-0.15], "slab_bonds_parted": {"Si–Si": 10, "Si–Ti": 5, "Ti–Ti": 1}, "largest_move_of_a_slab_atom_but_H_ang": 1.72, "bader_charge_e": 0.75, "atoms'_Hirshfeld_moments_muB": [0.0], "moment_of_the_cell_muB": 0.0, "work_function_eV": 4.44}}, "free_atom's_unpaired_electrons": {"r²SCAN+rVV10": 3.0, "RPBE": 3.0, "PBEsol": 3.0}, "bulk_metal_cohesive_energy_eV": {"r²SCAN+rVV10": 8.31, "RPBE": 7.48, "PBEsol": 8.93}, "clean_slab_in_r²SCAN+rVV10": {"work_function_eV": 3.84}, "notes_on_the_results": {"doubts": ["Under the lone adatom, a slab atom over 4.5 Å away moved by 1.5 Å, so its energy may include a change of the surface itself.", "Under the lowest cluster, a slab atom over 4.5 Å away moved by 1.3 Å, so its energy may include a change of the surface itself.", "On the learned potentials, bonds of the slab parted under 78% of the clusters of four that were let down on it. Such structures are many, so a lower one may well have been missed, for the lone adatom too."]}, "run_times": ["relaxations with a learned potential, and not DFT, 3 runs (97 to 98 atoms): 7 to 17 s each on one shared H100.", "search for a cluster's structures on the learned potential PET-MAD-S v1.6.0, 2 runs (97 to 98 atoms): 669 to 872 s each on 8 vCPUs (AMD EPYC, Intel Xeon).", "search for a cluster's structures on the learned potential PET-OMat-S v1.0.0, 2 runs (97 to 98 atoms): 332 to 454 s each on 8 vCPUs (AMD EPYC, Intel Xeon).", "r²SCAN+rVV10 points of a first look at a cluster, in the DFT code, 12 runs (97 to 98 atoms): 10 to 18 s each on one H100.", "r²SCAN+rVV10 points of a first look at a cluster (first steps chosen on PET-MAD-S v1.6.0, corrected to them), in the DFT code, 6 runs (97 to 98 atoms): 19 to 33 s each on one H100.", "r²SCAN+rVV10 points of a first look at a cluster (first steps chosen on PET-OMat-S v1.0.0, corrected to them), in the DFT code, 3 runs (97 to 98 atoms): 17 to 18 s each on one H100.", "r²SCAN+rVV10 points that relax a cluster (first steps chosen on PET-MAD-S v1.6.0, corrected to them), in the DFT code, 3 runs (97 to 98 atoms): 24 to 32 s each on one H100.", "r²SCAN+rVV10 points that relax a cluster, with the search for lower states (first steps chosen on PET-MAD-S v1.6.0, corrected to them), in the DFT code, 3 runs (97 to 98 atoms): 51 to 67 s each on one H100.", "search for a cluster's structures at the lone adatom's depth, on the learned potential PET-MAD-S v1.6.0, 2 runs (98 atoms): 117 to 219 s each on 16 vCPUs (AMD EPYC, Intel Xeon).", "search for a cluster's structures at the lone adatom's depth, on the learned potential PET-OMat-S v1.0.0, 2 runs (98 atoms): 63 to 68 s each on 16 vCPUs (Intel Xeon).", "RPBE points that relax a cluster, with the search for lower states (first steps chosen on PET-MAD-S v1.6.0, corrected to them), in the DFT code, 2 runs (97 to 98 atoms): 37 to 44 s each on one H100.", "PBEsol points that relax a cluster, with the search for lower states (first steps chosen on PET-MAD-S v1.6.0, corrected to them), in the DFT code, 2 runs (97 to 98 atoms): 36 to 41 s each on one H100.", "r²SCAN+rVV10 single points of a cluster lifted off its slab, with the search for lower states, in the DFT code (2 atoms): 19 s on one H100.", "r²SCAN+rVV10 relaxation of a clean slab (96 atoms): 940 s on 16 vCPUs (AMD EPYC).", "test of whether clusters break a slab's bonds, on the learned potential PET-MAD-S v1.6.0 (100 atoms): 217 s on 4 vCPUs (AMD EPYC).", "test of whether clusters break a slab's bonds, on the learned potential PET-OMat-S v1.0.0 (100 atoms): 115 s on 4 vCPUs (AMD EPYC).", "drawing of a cluster's random starts, 5 runs (97 to 99 atoms): 2 to 3 s each on 4 vCPUs (Intel Xeon).", "r²SCAN+rVV10 points that relax a cluster (first steps chosen on PET-OMat-S v1.0.0, corrected to them), in the DFT code (97 atoms): 23 s on one H100.", "RPBE relaxation of a clean slab, 2 runs (96 atoms): 62 to 275 s each on 16 vCPUs (AMD EPYC).", "PBEsol relaxation of a clean slab, 2 runs (96 atoms): 104 to 673 s each on 16 vCPUs (Intel Xeon).", "r²SCAN+rVV10 points that relax a cluster, with the search for lower states, in the DFT code (97 atoms): 47 s on one H100.", "RPBE points that relax a cluster, with the search for lower states, in the DFT code (97 atoms): 39 s on one H100.", "PBEsol points that relax a cluster, with the search for lower states, in the DFT code (97 atoms): 32 s on one H100.", "r²SCAN+rVV10 single point of a clean slab, with the search for lower states, in the DFT code (96 atoms): 732 s on 16 vCPUs (AMD EPYC).", "r²SCAN+rVV10 states of a free atom in the DFT code (1 atoms): 49 s on 8 vCPUs (AMD EPYC).", "r²SCAN+rVV10 relaxation of a bulk metal in the DFT code (1 atoms): 12 s on 8 vCPUs (AMD EPYC).", "RPBE single point of a clean slab, with the search for lower states, in the DFT code (96 atoms): 512 s on 16 vCPUs (AMD EPYC).", "RPBE states of a free atom in the DFT code (1 atoms): 17 s on 8 vCPUs (AMD EPYC).", "RPBE relaxation of a bulk metal in the DFT code (1 atoms): 9 s on 8 vCPUs (AMD EPYC).", "PBEsol single point of a clean slab, with the search for lower states, in the DFT code (96 atoms): 414 s on 16 vCPUs (Intel Xeon).", "PBEsol states of a free atom in the DFT code (1 atoms): 16 s on 8 vCPUs (AMD EPYC).", "PBEsol relaxation of a bulk metal in the DFT code (1 atoms): 8 s on 8 vCPUs (AMD EPYC)."]}